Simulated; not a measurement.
{"property": "binding of a point defect to a dislocation", "host": "Cu", "host_structure": "fcc", "dislocation": "1/2⟨110⟩ 60° dislocation", "burgers_vector": "1/2⟨110⟩, 2.52 Å long", "line": "⟨110⟩", "glide_plane": "{111}", "defect": "Co in place of Cu", "series": ["Substitutes for Cu, and its vacancy, at the 1/2⟨110⟩ 60° dislocation in Cu, by defect", "Co in place of Cu at the dislocations of Cu, by dislocation", "Substitutional Co at the 1/2⟨110⟩ 60° dislocation in fcc elements, by host"], "definition": "The defect's energy in the perfect crystal less that at its best place found at the core, each over the same cell without it, so that a positive value means attraction. The defect is defined by the atoms added and removed, and may take any shape.", "cell": "A periodic cell of 630 atoms, 7.6 Å long along the line, has two straight dislocations of opposite sign. Each lies 22 Å from the nearest other, and the cell was strained to cancel its mean normal stresses across the line, which leaves shear stresses of up to 0.9 GPa. Like dislocations repeat every 38 Å on a glide plane, which makes a split or spread core narrower than a lone one. One dislocation takes the defect.", "method": "Plane-wave PAW DFT in our DFT code, at 0 K, with no vibrations or spin–orbit coupling. Every run has a cutoff of 330 eV (the middle of its fade, and below the program's default for many elements), with our DFT code's larger frozen core for Cu, and Gaussian smearing of 0.25 eV. PBEsol relaxed the structures, at its own lattice. The values in r²SCAN and RPBE are single points on those, scaled to each one's own volume. Each supercell's energy follows our DFT code's search for lower electronic states, magnetic ones included. The reference is a perfect supercell of 243 atoms with the same length along the line. Forces are under 0.02 eV/Å, with the atoms over 10 Å across the line from the defect held, on a 1×1×2 k-mesh that is shifted by a quarter step. Half-shifted meshes of 2×2×7 and 3×3×8 in the two cells, run from the same moments with no new search, change PBEsol's binding by +0.03 eV, which is added to each method's value. They also decide between places within 0.08 eV.", "search": "At the core the learned potential PET-OMat made 42 relaxations, from unlike sites and from random leaps. DFT relaxed 5 structures: the lowest of those and some sites picked for their strain or bonding. The perfect crystal was searched likewise, with 1 in DFT.", "known_errors": "This kind of calculation narrowly missed its check against measurements. r²SCAN gave 9 of 13 bindings within a factor of 1.5 (median error 18%), while H in Al, N in Fe, O in Ta and Ag in Al were 36 to 70% too weak. Differences between like cases had 13 of 16 signs right, but a median error of 53%, where 50% was allowed. That covers only the hosts Al, Fe, Ni, Cu, Ag, Ta and W. In a test with embedded-atom potentials, this cell bound a vacancy 15% more strongly in Al and 26% more strongly in Cu than a cell over twice as wide. In 5 DFT repeats, a line at least half as long again changed the binding by 0.015 eV (3%) on average. In 11 random cases, a search twice as wide and from another seed changed none by over 0.03 eV (3%). On nine bindings in Al, Cu, Mo and W, eight of them in smaller cells, r²SCAN in VASP differed by 0.012 eV (2%) on average, and by at most 0.035 eV (9%). On 27 in Al, Nb and Ta it differed by 0.029 eV (4%) on average, and most for Fe, whose moments differed too: by 0.12 eV (14%) in Ta, and by 0.23 eV in Nb, where our DFT code found no binding. In 58 tests of r²SCAN, PBEsol and RPBE on small cells, these settings gave forces within 0.5% of those at 600 eV with the default cores.", "doubts": ["Some of these results are doubtful; see the notes after them."], "binding_energy_eV": {"PBEsol": 0.02, "r²SCAN": 0.01, "RPBE": 0.03}, "agreement": "At least one is within 0.03 eV of zero, so the sign is unsure. They span 0.02 eV, or 100% of their mean size.", "by_place": {"about": "PBEsol's binding at each unlike place that it relaxed, on the relaxations' mesh, plus the finer meshes' change of the best place's binding. So the other rows can be 0.1 eV off.", "columns": ["x from the core's middle (Å)", "y", "the clean site's volume (% over the crystal's)", "nearest atoms", "binding (eV)"], "rows": [[-2.0, -5.0, -2.0, "12 Cu at 2.45–2.52 Å", 0.02], [15.7, -0.4, -0.2, "12 Cu at 2.49–2.52 Å", -0.01, "between the dislocations"], [-3.3, -0.8, -2.9, "11 Cu at 2.39–2.54 Å", -0.03], [0.8, -0.8, -1.7, "12 Cu at 2.41–2.66 Å", -0.04], [-3.2, 1.3, 5.9, "13 Cu at 2.43–2.95 Å", -0.1]]}, "structures_in_PBEsol": {"about": "Of the main states. Atoms are given in Å from the guest, with z along the line, and at the core y normal to {111}. The crystal's nearest neighbours are 2.52 Å apart. A Löwdin charge depends on its basis, and suits only a comparison of the two places.", "clean_core": {"atoms_unlike_the_crystal's_by_common_neighbour_analysis_in_2.52_ang_of_line": {"hcp": 6, "other": 5}}, "at_the_core": {"ang_from_the_core's_middle": 5.4, "side": "the extra half-plane's (compressed)", "clean_site's_Voronoi_volume_percent_over_the_crystal's": -2.0, "nearest_atoms": "12 Cu at 2.45–2.52 Å", "ang_off_its_site": 0.0, "host_atoms_that_moved_over_0.3_bonds": 0, "Lowdin_charge_e": -0.04, "moment_added_to_the_cell_muB": 1.0, "guest's_Hirshfeld_moment_muB": 1.01, "atoms": ["Co 0.00 0.00 0.00", "Cu 2.11 0.01 1.23", "Cu -2.11 0.03 -1.24", "Cu -2.11 0.02 1.27", "Cu 2.11 0.02 -1.27", "Cu -0.67 2.06 -1.21", "Cu 0.67 -2.06 1.22", "Cu 0.00 0.00 -2.51", "Cu 0.00 0.00 2.51", "Cu -1.45 -2.05 -0.02", "Cu 0.67 -2.06 -1.28", "Cu 1.43 2.08 0.02", "Cu -0.67 2.06 1.30", "Cu 2.80 -2.06 -0.05", "Cu -2.78 2.11 0.06", "Cu -1.46 -2.06 2.50", "Cu 1.43 2.09 -2.50", "Cu -1.46 -2.06 -2.54", "Cu 1.43 2.09 2.54"]}, "in_the_perfect_crystal": {"nearest_atoms": "12 Cu at 2.50–2.51 Å", "ang_off_its_site": 0.0, "host_atoms_that_moved_over_0.3_bonds": 0, "Lowdin_charge_e": -0.03, "moment_added_to_the_cell_muB": 0.9, "guest's_Hirshfeld_moment_muB": 1.04, "atoms": ["Co 0.00 0.00 0.00", "Cu -2.17 0.00 -1.25", "Cu -0.72 2.05 -1.25", "Cu -1.45 -2.05 0.00", "Cu 0.72 -2.05 -1.25", "Cu 2.17 0.00 1.25", "Cu -2.17 0.00 1.26", "Cu -0.72 2.05 1.26", "Cu 1.45 2.05 0.00", "Cu 2.17 0.00 -1.25", "Cu 0.72 -2.05 1.26", "Cu 0.00 0.00 -2.51", "Cu 0.00 0.00 2.51", "Cu -2.91 2.06 0.00", "Cu -1.45 -2.06 -2.52", "Cu 2.91 -2.06 0.00", "Cu 1.46 2.06 -2.52", "Cu -1.45 -2.06 2.52", "Cu 1.46 2.06 2.52"]}}, "notes_on_the_results": {"doubts": ["The defect is hardly bound or is repelled, so the value is only that of the best place tried, 5 Å from the core's middle, and would tend to zero farther out."]}, "run_times": ["PBEsol relaxation of the host alone in the dipole's cell, with a search for lower electronic states, in our DFT code (630 atoms): 127 s on one H100.", "a search of a defect's sites and shapes, with the learned potential PET-OMat, 2 runs (243 to 630 atoms): 54 to 67 s each on 16 vCPUs (Intel Xeon).", "PBEsol relaxation of the defect in the dipole's cell, with a search for lower electronic states, in our DFT code, 5 runs (630 atoms): 115 to 124 s each on one H100.", "PBEsol single point of the host alone in the dipole's cell, on a finer mesh, in our DFT code (630 atoms): 63 s on one H100.", "PBEsol single point of the defect in the dipole's cell, on a finer mesh, in our DFT code, 2 runs (630 atoms): 166 to 186 s each on one H200.", "PBEsol single point of the defect in the dipole's cell, on a finer mesh, in our DFT code (630 atoms): 244 s on one H100.", "r²SCAN single point of the defect in the dipole's cell, with a search for lower electronic states, in our DFT code (630 atoms): 157 s on one H200.", "r²SCAN single point of the host alone in the dipole's cell, with a search for lower electronic states, in our DFT code (630 atoms): 168 s on one H200.", "RPBE single point of the defect in the dipole's cell, with a search for lower electronic states, in our DFT code (630 atoms): 105 s on one H100.", "RPBE single point of the host alone in the dipole's cell, with a search for lower electronic states, in our DFT code (630 atoms): 108 s on one H200.", "PBEsol relaxation of the host alone in the perfect supercell, with a search for lower electronic states, in our DFT code (243 atoms): 452 s on 16 vCPUs (AMD EPYC).", "PBEsol relaxation of the defect in the perfect supercell, with a search for lower electronic states, in our DFT code (243 atoms): 642 s on 16 vCPUs (AMD EPYC).", "PBEsol single point of the host alone in the perfect supercell, on a finer mesh, in our DFT code (243 atoms): 25 s on one H100.", "PBEsol single point of the defect in the perfect supercell, on a finer mesh, in our DFT code (243 atoms): 65 s on one H100.", "r²SCAN single point of the defect in the perfect supercell, with a search for lower electronic states, in our DFT code (243 atoms): 761 s on 16 vCPUs (AMD EPYC).", "r²SCAN single point of the host alone in the perfect supercell, with a search for lower electronic states, in our DFT code (243 atoms): 711 s on 16 vCPUs (AMD EPYC).", "RPBE single point of the defect in the perfect supercell, with a search for lower electronic states, in our DFT code (243 atoms): 626 s on 16 vCPUs (AMD EPYC).", "RPBE single point of the host alone in the perfect supercell, with a search for lower electronic states, in our DFT code (243 atoms): 420 s on 16 vCPUs (AMD EPYC)."]}